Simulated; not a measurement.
{"step": "Mo(N(CH3)2)2* → Mo(CH3NCH2)(N(CH3)2)* + H*", "face": "hexagonal MoSi₂(10-11)", "method": "r²SCAN+rVV10 single points in two plane-wave PAW programs, our DFT code and VASP 6.6.1 (at 600 eV, mostly on its GW or hard potentials, with real-space projectors and from a rough start in RPBE), on a saddle and the minima on its two sides, as rev-vdW-DF2 made them from a learned potential's path. They share the slab of 60 atoms, the k-mesh and the smearing. Both values are without spin, so that they can be compared. rev-vdW-DF2 found no moment at the saddle, though r²SCAN may have a lower, magnetic state. The minima needn't be the lowest states of the reactants and products, and a star marks what is adsorbed. This tests the programs, and says nothing of the functional's own error.", "bonded": {"before": "Mo to 1 Mo and 4 Si; N to 1 Si", "top": "Mo to 1 Mo and 4 Si; N to 1 Si", "after": "Mo to 1 Mo and 4 Si; N to 1 Si; H to 1 Si"}, "top_above_the_minimum_before_it_eV": {"our DFT code": 0.488, "VASP": 0.484, "difference": "0.004 eV, 0.8% of their mean size"}, "top_above_the_minimum_after_it_eV": {"our DFT code": 0.402, "VASP": 0.401, "difference": "0.001 eV, 0.2% of their mean size"}, "run_times": ["r²SCAN+rVV10 single point on a slab in our DFT code, with a search for lower electronic states, 3 runs (79 atoms): 74 to 93 s each on 16 vCPUs (AMD EPYC)."]}